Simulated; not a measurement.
{"formula": "CsAuPaS3", "space_group": "Cmcm", "property": "orbital make-up of the electronic states", "method": {"name": "r²SCAN+rVV10, with Löwdin's projections of the states", "program": "our DFT code", "known_error": "In our tests on 61 crystals, our DFT code and VASP agreed within 0.05 eV on a centre and 1 point on a share nine times in ten, but another choice of orbitals often changes a share by 10 to 60% of itself, and typically moves a centre by 0.1 eV, or by 0.3 for an early metal's d and 0.7 for a metal's p."}, "notes": ["Our DFT code projects the states on free atoms' orbitals, made orthogonal by Löwdin's method, and our own script averages over energy, so counts and shares are approximate.", "A shell's centre is the mean energy of the middle 80% of its filled states, over all its element's atoms, and its marks are the means around their 10% and 90% points. Its count includes its share of the bonds, so a formally empty shell has one too.", "Energies are from the valence-band top, and states are counted down to −12 eV, or −17 for Cs 5p, Pa 6d and S 3p. A shell may have gaps between its marks, so its centre is a mean and needn't be a level. Weight in a distant band can pull a mark far out, and the centre too.", "In reality the 5f states of Pa are much changed by spin–orbit coupling and by correlation, which are left out, so their figures are only a rough guide.", "The shares of the highest filled and the lowest empty state are means over any states that are degenerate with them. Those within 0.3 eV can differ, since a flatter band nearby can outweigh that state.", "The rest of the states lies in shells that aren't named, such as most elements' outer s, or in no orbital, as between the atoms. Most metals' empty p shells aren't projected on, so their neighbours' counts and shares take in part of that weight.", "The empty d shell of Cs isn't projected on, so the other atoms' shares take in part of that weight.", "The d shell of Pa is wide enough to take in part of the neighbours' states, so its weight in the filled states can be too high.", "These states are calculated without spin–orbit coupling, which would split Au 5d and Cs 5p.", "The remaining notes are on the crystal's structure and ground state.", "Few compounds of Pa have been made, so a missing competing phase is likelier than usual.", "A partly filled 5f shell has several states in r²SCAN, and a calculation can end in one that is up to 0.1 eV per atom above the lowest, with another gap and another ranking of the magnetic orders.", "r²SCAN puts the filled 5f levels of protactinium too high and the empty ones too low, so the real gap may be much wider than r²SCAN's.", "With spin–orbit coupling a gap in r²SCAN+rVV10 is usually too narrow, so it needn't be nearer the real one than the gap without.", "r²SCAN+rVV10 can choose the wrong magnetic order, or give one to a crystal that really has none."], "caution": "The crystal's structure or ground state is in some doubt; see the notes after the results.", "values": {"filled_shells": {"Cs 5p": {"electrons_per_atom": 6.0, "centre_eV": -9.44, "lower_mark_eV": -9.8, "upper_mark_eV": -8.9}, "Au 5d": {"electrons_per_atom": 9.5, "centre_eV": -4.87, "lower_mark_eV": -6.1, "upper_mark_eV": -2.3}, "Pa 6d": {"electrons_per_atom": 2.5, "centre_eV": null, "lower_mark_eV": null, "upper_mark_eV": -2.8}, "Pa 5f": {"electrons_per_atom": 1.9, "centre_eV": -1.2, "lower_mark_eV": -3.9, "upper_mark_eV": 0.0}, "S 3p": {"electrons_per_atom": 4.6, "centre_eV": -3.88, "lower_mark_eV": -6.0, "upper_mark_eV": -2.1}}, "shares_within_0.3_eV_of_the_valence_band_top_percent": {"Pa 5f": 97, "Au 5d": 1, "S 3p": 1, "the rest": 1}, "shares_within_0.3_eV_of_the_conduction_band_bottom_percent": {"Pa 5f": 79, "Pa 6d": 8, "S 3p": 5, "Au 5d": 1, "the rest": 7}, "shares_of_the_highest_filled_state_percent": {"Pa 5f": 97, "S 3p": 1, "Au 5d": 1}, "shares_of_the_lowest_empty_state_percent": {"Pa 5f": 75, "Pa 6d": 16, "S 3p": 4, "Au 5d": 1, "the rest": 5}}, "structure": {"cell": {"a": 4.13, "b": 15.243, "c": 10.483}, "sites": [["Cs", "4c", 0, 0.2598, 0.25], ["Au", "4c", 0, 0.5543, 0.25], ["Pa", "4a", 0, 0, 0], ["S", "4c", 0, 0.9448, 0.25], ["S", "8f", 0, 0.3809, 0.5393]], "relaxed_in": "r²SCAN+rVV10", "starting_structure": "a guess, made by putting other elements into a known structure and scaling its cell"}, "ground_state": {"method": "r²SCAN+rVV10", "program": "our DFT code", "energy_above_hull_meV_per_atom": 114, "magnetic_order": "antiferromagnetic"}, "notes_on_the_results": {"notes": ["Part of Pa 6d lies far down, among the s bands, which pull its lower mark down to −13.8 eV, and can pull its centre too, which comes out at −5.73 eV, so neither is given as a value.", "The highest energy at which Cs 5p holds most of the states is −9.09 eV, and the next band begins 2.20 eV above that.", "The remaining notes are on the crystal's structure and ground state.", "The ground state's moments on protactinium are the spins alone, without the orbital moments that spin–orbit coupling brings. The real moments on protactinium, and their order, may be quite different, or they may vanish."]}, "run_times": {"this_property": ["Our DFT code, r²SCAN+rVV10 single point with density of states (24 atoms, 48 k-points, 336-point k-mesh for the density of states, spin-polarised): 4.6 min on 16 vCPUs (Intel Xeon)."]}}